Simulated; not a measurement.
{"material": "I-42m Zr₃GeO₈(001) on P4₂/mmc PtS(101)", "family": "junctions of semiconductors and insulators", "design": {"substrate": "PtS", "film": "Zr3GeO8", "fit": 1}, "method": "One abrupt interface between two stoichiometric slabs in vacuum, at 0 K, with the film strained to the substrate. Indices are on the axes of each space group's standard setting. Each crystal was relaxed beforehand in r²SCAN+rVV10 in VASP. The learned potential PET-MAD ranked its faces and endings, and with D3 chose the arrangement, and but for magnetic metals and some other magnets set the film's thinning and inner displacements and each slab's far face, which DFT holds as they are. r²SCAN+rVV10 in our DFT code (PAW, 480 eV, dipole correction) relaxed up to 6 Å on each side of the interface, and the same atoms of each slab alone, for up to three pairs of endings. The values are those of the pair with the highest work of separation less the cost of its two cuts, which is the potential's less what the bare slabs gain in DFT. Band edges are those of the unstrained bulk crystals in HSE06, plus any spin–orbit shift from r²SCAN in VASP, lined up by the atoms' potentials in each slab's middle, and followed to the interface along any field there.", "check_against_measurements": {"summary": "The valence offsets were compared with published measurements on 103 pairs, whatever face was measured, and the conduction offsets on 40, many of them derived from measured gaps. They were 0.91 and 0.93 eV off (root mean square). Half of the valence offsets were within 0.38 eV, but 19 missed by over 1 eV, and the worst by 3.9 eV. Sorted afterwards, those with a face that is said to be made neutral by a partly filled plane, or with a warning of a field, did no better than predicting no change, and those with a gap of over 6 eV were about 1.2 eV off. The work and the dipole are unchecked. About a fifth of the library was added after this comparison: most of its magnets, ordered alloys and semimetals, every crystal of over 24 atoms, and those with Pr, Nd or a noble gas.", "properties": {"valence offset": {"bar": "missed, with a mean error in a change of 0.92 eV, against a bar of 0.35 and 1.76 for predicting no change", "least_change_taken_as_resolved": "0.95 eV"}, "conduction offset": {"bar": "missed, with a mean error in a change of 0.70 eV, against a bar of 0.35 and 1.42 for predicting no change", "least_change_taken_as_resolved": "0.95 eV"}}}, "known_limit": "Our DFT code often warns that a k-mesh, which is shifted off Γ, lacks the crystal's symmetry. For 107 bulk crystals with that warning, the HSE06 gaps were within 0.1 eV of VASP's. Its effect on the slabs is untested.", "warnings": ["Nothing tests how far the two crystals would react in time, or whether this interface could be grown. Other faces, endings or oxygen contents can give very different values."], "caution": "Some of these results are doubtful; see the notes after them.", "substrate": {"formula": "PtS", "space_group": "P4_2/mmc", "lattice_lengths_A": [3.476, 3.476, 6.121], "face": "(101)", "cells_in_the_ending": 1, "outer_planes_before_relaxing": "S, Pt₂ at 0.8 Å, S at 1.5 Å", "on_the_relaxed_bare_face": "each element's outermost atom lies at a depth of 0.0 Å for S and 0.8 Å for Pt", "hse06_gap_eV": 1.57, "r2scan_rvv10_gap_without_spin_orbit_coupling_eV": 0.8, "spin_orbit_coupling_included": true, "bare_ionisation_energy_eV": 6.04, "bare_electron_affinity_eV": 4.48}, "film": {"formula": "Zr3GeO8", "space_group": "I-42m", "lattice_lengths_A": [5.009, 5.009, 10.454], "face": "(001)", "cells_in_the_ending": 1, "outer_planes_before_relaxing": "O₂, Zr₂ at 1.0 Å, O₂ at 1.9 Å, O₂ at 2.6 Å", "on_the_relaxed_bare_face": "each element's outermost atom lies at a depth of 0.0 Å for O, 0.9 Å for Zr and 3.7 Å for Ge", "note": "The lattice lengths are the unstrained crystal's, and the bare levels the strained film's.", "hse06_gap_eV": 5.72, "r2scan_rvv10_gap_without_spin_orbit_coupling_eV": 4.58, "spin_orbit_coupling_included": true, "bare_ionisation_energy_eV": 8.73, "bare_electron_affinity_eV": 3.01}, "fit": "2 cells of Zr₃GeO₈(001) on 2 of PtS(101), with [110] along [010], in 48.9 Å² and 160 atoms; the film is strained by −0.6% and −1.8% in the plane and +1.0% along its normal", "values": {"valence_offset_eV": -3.14, "conduction_offset_eV": 1.01, "work_of_separation_J_per_m2": 0.76, "shortest_distance_across_A": 2.21, "interface_dipole_eV": -0.45, "alignment": "straddling (type I), with the lower conduction edge in PtS and the higher valence edge in PtS"}, "standard_errors": {}, "definitions": {"valence_offset_eV": "The film's valence edge less the substrate's.", "conduction_offset_eV": "The film's conduction edge less the substrate's.", "work_of_separation_J_per_m2": "The energy to part the interface into two relaxed slabs, with the film still strained.", "shortest_distance_across_A": "The shortest distance between an atom of the substrate and one of the film.", "interface_dipole_eV": "How far joining raises the film's levels against the substrate's, from where a common vacuum level puts them."}, "search": ["the learned potential PET-MAD, with D3's dispersion, relaxed 32 placings of 2 pairs of endings, and has a work of separation of 0.99 J/m² for this one", "PtS ends, before relaxing and in one cell of its face, in S, Pt₂ at 0.8 Å, S at 1.5 Å", "Zr₃GeO₈ ends, before relaxing and in one cell of its face, in O₂, Zr₂ at 1.0 Å, O₂ at 1.9 Å, O₂ at 2.6 Å"], "other_endings": ["in the same DFT with Zr₃GeO₈ ending in O₂, ZrGe at 0.9 Å, O₂ at 1.9 Å, O₂ at 2.6 Å, which ranks 0.07 J/m² behind: valence offset −3.18 eV, conduction offset +0.97 eV, dipole −0.53 eV and work of separation 0.61 J/m², with a bare ionisation energy of 8.68 eV for Zr₃GeO₈ and O–Pt nearest across (its joined cell's furthest atom, of O, moved 0.51 Å; less sure, for a field in a slab)"], "bonding": "shortest distance across 2.21 Å (O–Pt, the film's atom first); contacts within 1.17 times their covalent radii and 0.7 Å of both atoms' shortest: O–Pt 4.1 per nm² at 2.21–2.25 Å, Zr–S 4.1 per nm² at 2.65–2.68 Å", "structure": {"cell_A": [[6.953, 0.0, 0.0], [0.0, 7.04, 0.0], [0.0, 0.0, 57.6]], "symbols": "S Pt Pt S S Pt Pt S S Pt Pt S S Pt Pt S S Pt Pt S S Pt Pt S S Pt Pt S S Pt Pt S S Pt Pt S S Pt Pt S S Pt Pt S S Pt Pt S S Pt Pt S S Pt Pt S S Pt Pt S S Pt Pt S O O Zr Ge O O O O Zr Zr O O O O Zr Ge O O O O Zr Zr O O O O Zr Ge O O O O Zr Zr O O O O Zr Ge O O O O Zr Zr O O O O Zr Ge O O O O Zr Zr O O O O Zr Ge O O O O Zr Zr O O O O Zr Ge O O O O Zr Zr O O O O Zr Ge O O O O Zr Zr O O", "substrate_atoms": 64, "positions_from_the_learned_potential_A": [[6.95, 3.45, 6.54], [1.74, 2.14, 7.33], [0.0, 5.55, 7.34], [0.0, 0.76, 7.99], [0.0, 5.12, 9.55], [1.74, 3.78, 10.26], [0.0, 0.27, 10.27], [0.0, 2.45, 11.02], [0.0, 6.83, 12.53], [1.74, 5.5, 13.28], [0.0, 1.98, 13.28], [0.0, 4.16, 14.04], [0.0, 1.5, 15.55], [1.74, 0.17, 16.31], [0.0, 3.69, 16.31], [0.0, 5.88, 17.06], [0.0, 3.22, 18.57], [1.74, 1.89, 19.33], [0.0, 5.41, 19.33], [0.0, 0.56, 20.09], [0.0, 4.94, 21.6], [1.74, 3.61, 22.35], [0.0, 0.09, 22.35], [0.0, 2.28, 23.11], [6.95, 6.64, 24.62], [1.74, 5.32, 25.41], [6.94, 1.81, 25.35], [6.95, 3.97, 26.14], [6.91, 1.35, 27.6], [1.7, 7.03, 28.19], [6.89, 3.54, 28.36], [6.92, 5.7, 28.91], [3.48, 3.45, 6.54], [5.21, 2.14, 7.33], [3.48, 5.55, 7.34], [3.48, 0.76, 7.99], [3.48, 5.12, 9.55], [5.22, 3.78, 10.26], [3.48, 0.27, 10.27], [3.48, 2.45, 11.02], [3.48, 6.83, 12.53], [5.21, 5.5, 13.28], [3.48, 1.98, 13.28], [3.48, 4.16, 14.04], [3.48, 1.5, 15.55], [5.21, 0.17, 16.31], [3.48, 3.69, 16.31], [3.48, 5.88, 17.06], [3.48, 3.22, 18.57], [5.21, 1.89, 19.33], [3.48, 5.41, 19.33], [3.48, 0.56, 20.09], [3.48, 4.94, 21.6], [5.21, 3.61, 22.35], [3.48, 0.09, 22.35], [3.48, 2.28, 23.11], [3.47, 6.66, 24.63], [5.21, 5.32, 25.41], [3.46, 1.82, 25.38], [3.47, 3.98, 26.18], [3.41, 1.39, 27.64], [5.17, 0.01, 28.16], [3.33, 3.61, 28.41], [3.46, 5.77, 28.93], [4.81, 2.18, 51.06], [4.81, 5.46, 51.06], [4.81, 0.3, 50.12], [4.81, 3.82, 50.35], [3.31, 3.82, 49.36], [6.3, 3.82, 49.36], [4.81, 5.98, 48.44], [4.81, 1.66, 48.44], [6.55, 5.58, 47.52], [3.07, 5.58, 47.53], [3.45, 3.82, 46.59], [6.16, 3.82, 46.59], [4.82, 5.84, 45.83], [4.79, 1.8, 45.83], [4.81, 3.82, 44.88], [4.81, 0.3, 44.89], [6.8, 3.81, 43.93], [2.81, 3.83, 43.93], [4.81, 2.44, 43.21], [4.81, 5.2, 43.21], [3.07, 5.58, 42.23], [6.55, 5.58, 42.24], [6.92, 3.82, 41.28], [2.69, 3.82, 41.28], [4.82, 2.32, 40.55], [4.79, 5.32, 40.55], [4.81, 0.3, 39.6], [4.81, 3.82, 39.61], [3.33, 3.81, 38.65], [6.29, 3.83, 38.65], [4.81, 5.96, 37.93], [4.81, 1.68, 37.93], [6.55, 5.58, 36.96], [3.07, 5.58, 36.96], [3.42, 3.83, 35.98], [6.21, 3.82, 35.95], [4.82, 5.81, 35.25], [4.78, 1.83, 35.27], [4.81, 3.85, 34.31], [4.79, 0.31, 34.38], [6.82, 3.85, 33.32], [2.81, 3.84, 33.39], [4.8, 2.42, 32.7], [4.84, 5.17, 32.46], [3.17, 5.83, 31.54], [6.61, 5.33, 31.52], [6.71, 3.41, 30.52], [2.94, 3.8, 30.56], [1.33, 5.7, 51.06], [1.33, 1.94, 51.06], [1.33, 3.82, 50.12], [1.33, 0.3, 50.35], [6.79, 0.3, 49.36], [2.83, 0.3, 49.36], [1.33, 2.46, 48.44], [1.33, 5.18, 48.44], [3.07, 2.06, 47.52], [6.54, 2.06, 47.53], [6.92, 0.31, 46.59], [2.69, 0.3, 46.59], [1.34, 2.32, 45.83], [1.32, 5.32, 45.83], [1.33, 0.3, 44.88], [1.33, 3.82, 44.89], [3.33, 0.29, 43.93], [6.29, 0.31, 43.93], [1.33, 5.96, 43.21], [1.33, 1.68, 43.21], [6.55, 2.06, 42.23], [3.07, 2.06, 42.24], [3.44, 0.3, 41.28], [6.17, 0.3, 41.28], [1.34, 5.84, 40.55], [1.32, 1.8, 40.55], [1.33, 3.82, 39.6], [1.33, 0.3, 39.61], [6.8, 0.29, 38.65], [2.81, 0.31, 38.65], [1.33, 2.44, 37.93], [1.33, 5.2, 37.93], [3.07, 2.06, 36.96], [6.55, 2.06, 36.96], [6.93, 0.3, 36.02], [2.72, 0.3, 35.98], [1.33, 2.29, 35.24], [1.32, 5.35, 35.21], [1.34, 0.28, 34.32], [1.32, 3.81, 34.34], [3.33, 0.21, 33.4], [6.32, 0.33, 33.51], [1.35, 5.94, 32.39], [1.32, 1.67, 32.65], [6.48, 1.83, 31.8], [3.03, 2.26, 31.79], [3.25, 0.63, 30.77], [6.13, 0.17, 30.91]], "relaxed_positions_A": [[6.95, 3.45, 6.54], [1.74, 2.14, 7.33], [0.0, 5.55, 7.34], [0.0, 0.76, 7.99], [0.0, 5.12, 9.55], [1.74, 3.78, 10.26], [0.0, 0.27, 10.27], [0.0, 2.45, 11.02], [0.0, 6.83, 12.53], [1.74, 5.5, 13.28], [0.0, 1.98, 13.28], [0.0, 4.16, 14.04], [0.0, 1.5, 15.55], [1.74, 0.17, 16.31], [0.0, 3.69, 16.31], [0.0, 5.88, 17.06], [0.0, 3.22, 18.57], [1.74, 1.89, 19.33], [0.0, 5.41, 19.33], [0.0, 0.56, 20.09], [0.0, 4.94, 21.6], [1.74, 3.61, 22.35], [0.0, 0.09, 22.35], [0.0, 2.28, 23.11], [6.96, 6.66, 24.63], [1.75, 5.34, 25.43], [6.95, 1.83, 25.37], [6.96, 3.99, 26.17], [6.91, 1.36, 27.61], [1.7, 7.03, 28.2], [6.9, 3.54, 28.38], [6.92, 5.7, 28.93], [3.48, 3.45, 6.54], [5.21, 2.14, 7.33], [3.48, 5.55, 7.34], [3.48, 0.76, 7.99], [3.48, 5.12, 9.55], [5.22, 3.78, 10.26], [3.48, 0.27, 10.27], [3.48, 2.45, 11.02], [3.48, 6.83, 12.53], [5.21, 5.5, 13.28], [3.48, 1.98, 13.28], [3.48, 4.16, 14.04], [3.48, 1.5, 15.55], [5.21, 0.17, 16.31], [3.48, 3.69, 16.31], [3.48, 5.88, 17.06], [3.48, 3.22, 18.57], [5.21, 1.89, 19.33], [3.48, 5.41, 19.33], [3.48, 0.56, 20.09], [3.48, 4.94, 21.6], [5.21, 3.61, 22.35], [3.48, 0.09, 22.35], [3.48, 2.28, 23.11], [3.48, 6.67, 24.64], [5.22, 5.34, 25.44], [3.46, 1.84, 25.39], [3.48, 4.0, 26.19], [3.41, 1.41, 27.64], [5.18, -0.0, 28.14], [3.33, 3.63, 28.41], [3.46, 5.78, 28.93], [4.79, 2.16, 51.11], [4.79, 5.44, 51.11], [4.79, 0.28, 50.16], [4.79, 3.8, 50.39], [3.29, 3.8, 49.41], [6.28, 3.8, 49.41], [4.79, 5.96, 48.48], [4.79, 1.64, 48.49], [6.53, 5.56, 47.56], [3.05, 5.56, 47.57], [3.43, 3.8, 46.63], [6.15, 3.79, 46.63], [4.8, 5.82, 45.87], [4.77, 1.78, 45.87], [4.79, 3.8, 44.92], [4.79, 0.28, 44.94], [6.78, 3.79, 43.98], [2.79, 3.81, 43.98], [4.79, 2.42, 43.25], [4.79, 5.18, 43.25], [3.05, 5.56, 42.28], [6.53, 5.56, 42.28], [6.9, 3.8, 41.33], [2.67, 3.8, 41.33], [4.8, 2.3, 40.59], [4.77, 5.3, 40.59], [4.79, 0.28, 39.64], [4.79, 3.8, 39.66], [3.31, 3.79, 38.7], [6.27, 3.81, 38.7], [4.79, 5.94, 37.97], [4.79, 1.66, 37.97], [6.53, 5.56, 37.0], [3.05, 5.56, 37.0], [3.42, 3.81, 36.05], [6.2, 3.8, 36.01], [4.81, 5.79, 35.31], [4.77, 1.81, 35.33], [4.79, 3.82, 34.34], [4.77, 0.29, 34.43], [6.8, 3.83, 33.38], [2.8, 3.81, 33.47], [4.78, 2.4, 32.72], [4.81, 5.12, 32.51], [3.17, 5.84, 31.56], [6.6, 5.27, 31.56], [6.7, 3.36, 30.57], [2.89, 3.84, 30.62], [1.31, 5.68, 51.11], [1.31, 1.92, 51.11], [1.31, 3.8, 50.16], [1.31, 0.28, 50.39], [6.77, 0.28, 49.41], [2.81, 0.28, 49.41], [1.31, 2.44, 48.48], [1.31, 5.16, 48.49], [3.05, 2.04, 47.56], [6.53, 2.04, 47.57], [6.9, 0.28, 46.63], [2.67, 0.27, 46.63], [1.32, 2.3, 45.87], [1.3, 5.3, 45.87], [1.31, 0.28, 44.92], [1.31, 3.8, 44.94], [3.31, 0.27, 43.98], [6.27, 0.29, 43.98], [1.31, 5.94, 43.25], [1.31, 1.66, 43.25], [6.53, 2.04, 42.28], [3.05, 2.04, 42.28], [3.42, 0.28, 41.33], [6.15, 0.28, 41.33], [1.32, 5.82, 40.59], [1.3, 1.78, 40.59], [1.31, 3.8, 39.64], [1.31, 0.28, 39.66], [6.78, 0.27, 38.7], [2.79, 0.29, 38.7], [1.31, 2.42, 37.97], [1.31, 5.18, 37.97], [3.05, 2.04, 37.0], [6.53, 2.04, 37.0], [6.92, 0.28, 36.09], [2.71, 0.28, 36.04], [1.32, 2.27, 35.3], [1.31, 5.32, 35.26], [1.32, 0.27, 34.35], [1.3, 3.79, 34.39], [3.31, 0.19, 33.45], [6.31, 0.31, 33.58], [1.34, 5.92, 32.4], [1.29, 1.65, 32.69], [6.44, 1.76, 31.81], [2.99, 2.28, 31.81], [3.22, 0.65, 30.83], [6.01, 0.08, 31.01]], "largest_force_eV_per_A": 0.056}, "notes_on_the_results": {"warnings": ["The slab of Zr₃GeO₈ carries a field, by which its levels are put 0.17 eV lower at the interface than in its middle. The values are less sure for that."]}, "run_times": ["structure search with the learned potential PET-MAD and D3 (160 atoms): 463 s on 16 vCPUs (AMD EPYC).", "r²SCAN+rVV10 potentials and edges of a bulk crystal in our DFT code, 2 runs (4 to 12 atoms): 8 to 9 s each on 16 vCPUs (Intel Xeon).", "HSE06 band edges of a bulk crystal in our DFT code, 2 runs (4 to 12 atoms): 8 to 13 s each on 16 vCPUs (AMD EPYC, Intel Xeon).", "r²SCAN+rVV10 relaxation of a slab in our DFT code, 5 runs (64 to 160 atoms): 48 to 510 s each on 16 vCPUs (AMD EPYC).", "r²SCAN+rVV10 single point of a slab in our DFT code, 5 runs (64 to 160 atoms): 34 to 433 s each on 16 vCPUs (AMD EPYC)."]}